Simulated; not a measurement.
{"property": "segregation of a dopant, solute or vacancy to a planar fault", "host": "AlP", "host_structure": "zinc-blende", "fault": "intrinsic stacking fault on (1 1 1)", "guest": "Zr on a site of Al, at a charge of +1", "series": ["Guests on sites of Al at the intrinsic stacking fault on (1 1 1) in zinc-blende AlP"], "definition": "A segregation energy is that of the cell with the guest at a site, less that with it at the reference, 12.3 Å from the fault's middle. A negative one means that the fault binds the guest. The cell has a uniform background of opposite charge, and no free carriers. The record is for this charge alone, which needn't be the stable one. The fault is polar: in r²SCAN an electron's potential energy steps by +0.069 eV across it, as the height rises towards the cation face. So a positive guest lies 0.069 eV higher anywhere below the fault, until free carriers screen the step. Its energies are shifted to count from the crystal on the other side, with the repeated cell's own field taken out. Every method takes r²SCAN's step, so they agree more than they otherwise would. ", "method": "r²SCAN in VASP 6.6.1, with plane waves and PAW, in a fixed periodic cell of 192 sites, in which the faults lie 25 Å apart and the guest 13.4 Å from its images. The learned potential PET-MAD, which knows no charge, relaxed 24 starts, with the guest or its neighbours pushed off each site. r²SCAN relaxed every atom, from each ideal site, shaken and without symmetry. It took the PAW files P, Al and Zr_sv, and our own optimiser moved the atoms. Any Bader charges are critic2's, on VASP's grid, and any moments are within the PAW spheres. The plane waves had a cutoff of 350 eV, with Gaussian smearing of 0.01 eV, and energies are taken to zero width. The k-mesh was 2×2×1, shifted off Γ. Each final structure was run with and without spin, unless it had closed shells and a gap of over 0.4 eV, and the lower state kept. HSE06 and PBEsol repeated the main sites as single points on r²SCAN's structures, at 350 and 350 eV. The structures were scaled by 1.000 for PBEsol, which brings the pure host to that functional's own volume. HSE06 began from r²SCAN's spin, at the one k-point (¼, ¼, ¼) and with a coarser grid for the orbitals, and its energies add r²SCAN's change from those to its own mesh and grid. There is no spin–orbit coupling, and no vibration or temperature. Neighbours are listed out to 2.89 Å, or to 1.22 times the nearest one's distance if that is more. The clean fault's and the perfect crystal's values are from smaller cells, with their own meshes and cutoffs. VASP's warning BRMIX is harmless where it comes from starting a charged cell with neutral atoms' densities.", "known_errors": "No segregation energy has been checked against a measurement. Wider or longer cells moved ten guests' energies by 0.003 eV (3%) on average, and at most by 0.019. A search with about three times the starts, and harder shakes, changed one of 32 cases drawn at random by over 0.01 eV: an interstitial H, by 0.08. None of those guests had a lone pair. Any checks and tests that are quoted were made in another program, our DFT code, on like cells. On 33 cases in semiconductors, the two programs' segregation energies differed on average by 0.005 eV (2%) in r²SCAN and 0.004 (2%) in HSE06, and at most by 0.04 of 1.5 eV.", "segregation_energy_on_the_site_nearest_the_fault's_middle_eV": {"r2SCAN": -0.065, "HSE06": -0.06, "PBEsol": -0.053}, "agreement": "The methods agree on the sign. They span 0.012, or 20% of their mean size.", "lowest_site_near_the_fault": {"height_ang": 3.56, "segregation_energy_eV": {"r2SCAN": -0.066, "HSE06": -0.061, "PBEsol": -0.057}}, "sites": [{"height_ang": 0.4, "segregation_energy_eV": {"r2SCAN": -0.065, "HSE06": -0.06, "PBEsol": -0.053}, "r2SCAN": {"without_the_guest": {"stacking": "hexagonal", "neighbours_ang": "3 P at 2.371, 1 P at 2.377"}, "neighbours_ang": "3 P at 2.515, 1 P at 2.526", "move_off_the_site_ang": 0.09, "bader_charge_e": 1.9, "gap_on_a_mesh_that_misses_the_band_edges_eV": 1.75}}, {"height_ang": -2.77, "segregation_energy_eV": {"r2SCAN": 0.021, "HSE06": 0.021, "PBEsol": 0.022}, "r2SCAN": {"without_the_guest": {"stacking": "hexagonal", "neighbours_ang": "3 P at 2.371, 1 P at 2.377"}, "neighbours_ang": "1 P at 2.506, 3 P at 2.515", "move_off_the_site_ang": 0.01, "bader_charge_e": 1.9, "gap_on_a_mesh_that_misses_the_band_edges_eV": 1.73}}, {"height_ang": 3.56, "segregation_energy_eV": {"r2SCAN": -0.066, "HSE06": -0.061, "PBEsol": -0.057}, "r2SCAN": {"without_the_guest": {"stacking": "cubic", "neighbours_ang": "4 P at 2.369"}, "neighbours_ang": "3 P at 2.513, 1 P at 2.533", "move_off_the_site_ang": 0.1, "bader_charge_e": 1.9, "gap_on_a_mesh_that_misses_the_band_edges_eV": 1.74}}, {"height_ang": -5.94, "segregation_energy_eV": {"r2SCAN": 0.065}, "r2SCAN": {"without_the_guest": {"stacking": "cubic", "neighbours_ang": "4 P at 2.369"}, "neighbours_ang": "4 P at 2.513", "move_off_the_site_ang": 0.0, "bader_charge_e": 1.9, "gap_on_a_mesh_that_misses_the_band_edges_eV": 1.68}}, {"height_ang": 9.88, "segregation_energy_eV": {"r2SCAN": -0.001}, "r2SCAN": {"without_the_guest": {"stacking": "cubic", "neighbours_ang": "4 P at 2.369"}, "neighbours_ang": "4 P at 2.513", "move_off_the_site_ang": 0.0, "bader_charge_e": 1.9, "gap_on_a_mesh_that_misses_the_band_edges_eV": 1.68}}, {"height_ang": -12.26, "role": "the reference", "stands_at_eV": 0.069, "r2SCAN": {"without_the_guest": {"stacking": "cubic", "neighbours_ang": "4 P at 2.369"}, "neighbours_ang": "4 P at 2.513", "move_off_the_site_ang": 0.01, "bader_charge_e": 1.9, "gap_on_a_mesh_that_misses_the_band_edges_eV": 1.66}}], "clean_fault_r2SCAN": {"energy_mJ_per_m2": 22.9, "expansion_along_the_normal_ang": 0.022, "volume_for_each_site_ang3": 20.5}, "perfect_crystal_r2SCAN": {"space_group": "F-43m (216)", "unstrained_cell_to_which_the_indices_refer": {"a_ang": 5.472, "b_ang": 5.472, "c_ang": 5.472, "alpha": 90.0, "beta": 90.0, "gamma": 90.0}, "bulk_modulus_at_fixed_shape_and_sites_GPa": 91, "unstrained_gap_on_its_own_denser_mesh_eV": 1.92}, "structures_r2SCAN": {"about": "The atoms are those nearest the guest, in Å from it, with z along the fault's normal.", "cell_ang": [[11.608, -6.702, 0.0], [0.0, 13.404, 0.0], [0.0, 0.0, 25.297]], "at_a_height_of_0.4_ang": ["Zr 0.000 0.000 0.000", "P -2.078 -1.200 -0.754", "P 0.001 2.400 -0.753", "P 2.078 -1.200 -0.753", "P 0.001 0.001 2.526", "P 0.000 0.000 -3.848", "Al 0.000 2.269 -3.139", "Al 1.966 -1.135 -3.139", "Al -1.966 -1.135 -3.140", "Al -1.955 -3.419 0.106", "Al -3.937 0.017 0.106", "Al 3.938 0.016 0.106", "Al 1.956 -3.418 0.106", "Al -1.983 3.403 0.106", "Al 1.984 3.403 0.106", "Al -1.970 -1.137 3.275", "Al 1.972 -1.137 3.276", "Al 0.001 2.277 3.276"], "at_the_reference": ["Zr 0.000 0.000 0.000", "P 2.049 1.184 -0.846", "P -0.001 -2.366 -0.846", "P -0.002 0.001 2.514", "P -2.050 1.183 -0.847", "Al 3.926 -0.017 0.009", "Al 1.948 3.410 0.009", "Al -1.979 -3.392 0.009", "Al 1.978 -3.392 0.009", "Al -3.928 -0.017 0.009", "Al -1.950 3.410 0.009", "Al 1.979 -1.142 3.202", "Al -1.982 -1.142 3.202", "Al -0.002 2.289 3.202", "Al 1.950 1.126 -3.235", "Al 0.000 -2.253 -3.235", "Al -1.951 1.126 -3.236"]}, "run_times": ["r²SCAN relaxation of the perfect crystal, in VASP (2 atoms): 87 s on 16 vCPUs (Intel Xeon).", "r²SCAN relaxation of a fault, with single points of it and of the perfect crystal, in VASP, 2 runs (16 to 28 atoms): 332 to 987 s each on 32 vCPUs (AMD EPYC, Intel Xeon).", "a search of a guest's sites and forms on the learned potential PET-MAD (192 atoms): 116 s on 16 vCPUs (AMD EPYC).", "r²SCAN runs of the wide cell without a guest, in VASP, 2 runs (192 atoms): 704 to 2,170 s each on 32 vCPUs (AMD EPYC).", "r²SCAN relaxation and single point of a guest at one site, in VASP, 6 runs (192 atoms): 1,271 to 2,099 s each on 32 vCPUs (AMD EPYC, Intel Xeon).", "HSE06 single points on r²SCAN's structures, in VASP, 4 runs (192 atoms): 957 to 1,418 s each on 32 vCPUs (AMD EPYC).", "PBEsol search for the perfect crystal's volume, in VASP (2 atoms): 7 s on 16 vCPUs (Intel Xeon).", "PBEsol single points on r²SCAN's structures, in VASP, 4 runs (192 atoms): 204 to 276 s each on 32 vCPUs (AMD EPYC, Intel Xeon)."]}